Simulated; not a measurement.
{"formula": "RaSnTeO6", "space_group": "P312", "property": "effective masses", "method": {"name": "r²SCAN without spin–orbit coupling or phonons, as the bare bands' conductivity masses, averaged over each edge's carriers at 300 K", "program": "The DFT code and BoltzTraP2 26.3.1"}, "notes": ["A carrier's mass is the harmonic mean over directions.", "The distance to the next band is the least at one k-point, among the states within 0.1 eV of the edge.", "Spin–orbit coupling on its heavy atoms can change the masses markedly.", "Coordinates of k are in the reciprocal axes of the conventional cell.", "The remaining notes are on the crystal's structure and ground state.", "Nearly all the compounds of Ra from which the hull is built are copies of like elements' compounds, so a missing competing phase is likelier than usual.", "The gap in r²SCAN is typically 20 to 30% too narrow, by our tests."], "caution": "Some of these results are doubtful; see the notes after them.", "values": {"electron_mass_mₑ": 0.43, "electron_masses_by_direction_mₑ": {"in the ab plane": 0.39, "along c": 0.51}, "electron_density_of_states_mass_mₑ": 0.42, "effective_density_of_conduction_states_at_300_K_per_cm3": 6.8e+18, "conduction_bottom_at": "Γ", "distance_to_the_next_conduction_band_eV": 2.95, "hole_mass_mₑ": 4.1, "hole_masses_by_direction_mₑ": {"in the ab plane": 4.7, "along c": 3.2}, "hole_density_of_states_mass_mₑ": 12, "effective_density_of_valence_states_at_300_K_per_cm3": 1.1e+21, "valence_top_at": "near k = (0.13, 0.13, 0.09)", "distance_to_the_next_valence_band_eV": 0.0}, "structure": {"cell": {"a": 5.367, "c": 5.964}, "sites": [["Ra", "1a", 0, 0, 0], ["Sn", "1d", "1/3", "2/3", 0.5], ["Te", "1f", "2/3", "1/3", 0.5], ["O", "6l", 0.3955, 0.0183, 0.6876]], "relaxed_in": "r²SCAN", "starting_structure": "a guess, made by putting other elements into another crystal's structure, with its cell estimated from like compounds, by learned potentials and a fit to DFT's volumes"}, "ground_state": {"method": "r²SCAN", "program": "dft", "energy_above_hull_meV_per_atom": 0, "magnetic_order": "none"}, "notes_on_the_results": {"on_the_method": {"known_error": "We have no test on bands as narrow as its holes', whose masses depend strongly on the functional, and whose real carriers often hop as small polarons, while in our tests the electrons' masses of 12 semiconductors were 8% off HSE06's."}}, "run_times": {"this_property": ["r²SCAN single point with band energies, 3 runs (9 atoms, 81 k-points): from 11 s (bands at 69 k-points) to 26 s (bands at 55 k-points) on 4 vCPUs, summing to 53 s.", "r²SCAN single point with band energies, 3 runs (9 atoms, 81 k-points): from 10 s (bands at 277 k-points) to 29 s (bands at 320 k-points) on 16 vCPUs, summing to 63 s.", "BoltzTraP2, band interpolation and Boltzmann transport (9 atoms, 4 bands, 361 irreducible k-points): 7 s on 4 vCPUs (AMD EPYC).", "Together these used 21 vCPU-minutes."]}}